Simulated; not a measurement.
{"formula": "Sr4GeSi3", "space_group": "Pmm2", "property": "orbital make-up of the electronic states", "method": {"name": "r²SCAN, with Löwdin's projections of the states", "program": "our DFT code", "known_error": "In our tests on 61 crystals, our DFT code and VASP agreed within 0.05 eV on a centre and 1 point on a share nine times in ten, but another choice of orbitals often changes a share by 10 to 60% of itself, and typically moves a centre by 0.1 eV, or by 0.3 for an early metal's d and 0.7 for a metal's p."}, "notes": ["Our DFT code projects the states on free atoms' orbitals, made orthogonal by Löwdin's method, and our own script averages over energy, so counts and shares are approximate.", "A shell's centre is the mean energy of the middle 80% of its filled states, over all its element's atoms, and its marks are the means around their 10% and 90% points. Its count includes its share of the bonds, so a formally empty shell has one too.", "Energies are from the Fermi level, and states are counted down to −17 eV. A shell may have gaps between its marks, so its centre is a mean and needn't be a level. Weight in a distant band can pull a mark far out, and the centre too.", "Densities of states are of both spins, and are converged to about 5%, except beside narrow peaks and in dips. Those at the Fermi level are averaged over about 0.1 eV, so beside a steep edge they take in its tail.", "The rest of the states lies in shells that aren't named, such as most elements' outer s, or in no orbital, as between the atoms. Most metals' empty p shells aren't projected on, so their neighbours' counts and shares take in part of that weight.", "The empty d shell of Sr is projected on for the shares, and not for the counts.", "The d shell of Sr is wide enough to take in part of the neighbours' states, so its weight at the Fermi level can be too high."], "values": {"filled_shells": {"Ge 4s": {"electrons_per_atom": 1.6, "centre_eV": -8.65, "lower_mark_eV": -10.4, "upper_mark_eV": -5.0}, "Ge 4p": {"electrons_per_atom": 3.6, "centre_eV": -2.55, "lower_mark_eV": -5.7, "upper_mark_eV": -1.0}, "Si 3p": {"electrons_per_atom": 3.6, "centre_eV": -2.52, "lower_mark_eV": -5.8, "upper_mark_eV": -1.0}}, "states_at_the_fermi_level_per_eV_per_atom": 0.27, "mean_states_per_eV_per_atom_in_ranges_from_the_fermi_level": {"−1.5 to 0 eV": 0.34, "−0.3 to 0 eV": 0.23, "0 to 0.3 eV": 0.38, "0 to 1.5 eV": 0.58}, "shares_at_the_fermi_level_percent": {"Sr 4d": 61, "Si 3p": 18, "Ge 4p": 7, "Ge 4s": 1, "the rest": 14}, "states_at_the_fermi_level_per_eV_per_atom_of_its_element": {"Sr 4d": 0.33, "Ge 4s": 0.025, "Ge 4p": 0.15, "Si 3p": 0.13}}, "structure": {"cell": {"a": 4.09, "b": 4.827, "c": 11.322}, "sites": [["Sr", "1a", 0, 0, 0], ["Sr", "1b", 0, 0.5, 0.4979], ["Sr", "1c", 0.5, 0, 0.2746], ["Sr", "1d", 0.5, 0.5, 0.7749], ["Ge", "1a", 0, 0, 0.7042], ["Si", "1b", 0, 0.5, 0.1999], ["Si", "1c", 0.5, 0, 0.5701], ["Si", "1d", 0.5, 0.5, 0.0731]], "relaxed_in": "r²SCAN", "starting_structure": "a guess, made by putting other elements into another crystal's structure, and relaxing or resizing it with learned potentials"}, "ground_state": {"method": "r²SCAN", "program": "our DFT code", "energy_above_hull_meV_per_atom": 4, "magnetic_order": "none"}, "notes_on_the_results": {"notes": ["Within 1.5 eV of the Fermi level the density of states, per eV and atom and averaged over about 0.1 eV, is highest (0.78) at +0.45 eV. Within 1.5 eV of the Fermi level it is lowest (0.19) at −0.50 eV."]}, "run_times": {"this_property": ["Our DFT code, r²SCAN single point with density of states, 2 runs (8 atoms, 288 k-points, 1,344-point k-mesh for the density of states): 41 to 47 s each on 16 vCPUs (AMD EPYC).", "Of these, the runs added for the analysis of the shells (methods run: r²SCAN) used 11 vCPU-minutes.", "Of these, the runs added for the analysis of the Fermi level (methods run: r²SCAN) used 13 vCPU-minutes.", "A calculation may also rest on runs that weren't added for it."]}}